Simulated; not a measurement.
{"formula": "NiPt4Al", "space_group": "Cmmm", "property": "plasma frequency and Fermi velocity", "method": {"name": "r²SCAN", "program": "The DFT code and BoltzTraP2 26.3.1", "known_error": "In our tests on 28 metals, its plasma frequencies missed the measured ones by 13% in the median and were mostly too high, most of all in the magnets Fe and FeSn, at 1.7 and 2.6 times the measured."}, "notes": ["BoltzTraP2 interpolated the bands from 1035 irreducible k-points. The sums over the Fermi surface are at 300 K, without spin–orbit coupling. The plasma frequency is Drude's, unscreened. All electrons are taken to have one mean free path λ, which isn't calculated. Correlations that make electrons heavier are left out.", "These are the figures of the magnetic order that is given, and can change much with that order.", "The remaining notes are on the crystal's structure and ground state.", "r²SCAN can give a metal moments that are too large, or that the real one lacks, and can choose the wrong order."], "values": {"plasma_frequency_eV": 5.52, "rms_fermi_velocity_1e5_m_per_s": 5.81, "resistivity_times_mean_free_path_1e-16_ohm_m2": 10.6, "lowest_plasma_frequency_eV": 4.45, "highest_plasma_frequency_eV": 6.02, "resistivity_times_mean_free_path_along_best_axis_1e-16_ohm_m2": 9.04, "resistivity_times_mean_free_path_along_worst_axis_1e-16_ohm_m2": 14.9, "spin_polarisation_of_current_percent": 36}, "structure": {"cell": {"a": 3.903, "b": 11.191, "c": 3.886}, "sites": [["Ni", "2a", 0, 0, 0], ["Pt", "4i", 0, 0.343, 0], ["Pt", "4j", 0, 0.1544, 0.5], ["Al", "2c", 0.5, 0, 0.5]], "relaxed_in": "r²SCAN", "starting_structure": "a guess, made by putting other elements into another crystal's structure, and relaxing or resizing it with learned potentials"}, "ground_state": {"method": "r²SCAN", "program": "dft", "energy_above_hull_meV_per_atom": 0, "magnetic_order": "ferromagnetic"}, "notes_on_the_results": {"notes": ["The plasma frequency is 6.02 eV along c, 5.95 along a and 4.45 along b, with a root mean square of 5.52.", "The resistivity times λ is 9.04 × 10⁻¹⁶ Ω m² along a, 9.45 along c and 14.9 along b, with a harmonic mean of 10.6.", "The mean plasma frequency is 4.55 eV for the majority spin and 3.13 eV for the minority spin, which add in squares. In these sums the two spins have 0.19 and 0.30 states per eV and atom, with root-mean-square velocities of 7.74 and 4.19 × 10⁵ m/s. With one relaxation time, the current's spin polarisation is 36%, in favour of the majority spin."]}, "run_times": {"this_property": ["r²SCAN single point with band energies, 6 runs (6 atoms, 1,280 k-points, spin-polarised): from 16 s (bands at 156 k-points) to 22 s (bands at 517 k-points) on 16 vCPUs (AMD EPYC), summing to 1.9 min.", "BoltzTraP2, band interpolation and Boltzmann transport, 3 runs (6 atoms, 13 bands): from 28 s (1,035 irreducible k-points) to 42 s (156 irreducible k-points) on 4 vCPUs (AMD EPYC), summing to 1.8 min.", "Together these used 37 vCPU-minutes."]}}